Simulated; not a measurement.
{"series": "Thermal ALD from Co2(CO)8 and SiH3Cl", "what_changes": "the film or its face", "about": "These values are gathered from the members' own records, and the series may have further members that aren't given here. A pair of members is compared in the methods that have both. The methods disagree on it if two put it in opposite orders, each by more than any stated margin, and it's otherwise too close to tell if one is within that margin. Signs are counted likewise. A percentage is null where the mean size is within the margin. Agreement between methods doesn't show that they're right.", "quantities": [{"quantity": "the lowest temperature at which the precursor by itself goes on depositing its metal, or a carbide, nitride, oxide or phosphide of it, in K", "methods_and_checks": ["Our own mean-field simulations of thermal ALD on one face of the film, every 25 °C from 50 to 650 °C, with rate constants from plane-wave DFT: rev-vdW-DF2's structures and vibrations, and each functional's single points. Doses are 10 Pa of the precursor for 2 s and 100 Pa of each co-reactant for 10 s. optB88-vdW is close kin to rev-vdW-DF2, and RPBE has no dispersion, which can give a molecule a false barrier to landing. The model has only the film's own surface and buries free carbon only where a quantity says so, so it can miss the decomposition that ends a real window. It assumes that by-products never return, so that an uphill cycle can run, that a dose of Si or B limits itself, and that just one layer of a compound film can react in a cycle, and mixes freely. It also assumes that H and a co-reactant's own species don't crowd the precursor's, though in DFT's layers they do. Many windows rest on that, so a note gives rev-vdW-DF2's value with shared crowding where it differs. Each cycle has its own list of steps, whose choice can change a carbon-bearing precursor's growth hundreds of times, and decide whether there is any. A full layer can jam, since a step's products need their whole size in it, which can give a false lack of growth. Growth can be very sensitive to those sizes: making one residue 7% smaller cut one cycle's a hundredfold, and giving fragments that differ only in H their own sizes, in place of one, moved some onsets by over 200 K, in several functionals alike. Growth counts as the film's where it's near its composition, the precursor doesn't go on depositing with its residues, and no one foreign solid stays favoured, with over one atom a nm² of its foreign elements on the face, through all the doses (in unlimited growth, the precursor's) of the last cycle, or of most of the last ones where they swing. One usually is after some dose, so a real film may be impure. Growth doesn't count as self-limited where a longer dose of the precursor, or of a co-reactant with Al or Zn, was found to raise the deposit steeply, to several layers. All four functionals put every checked deposition from a halide, a carbonyl or RuO4 too far uphill, by about half of its enthalpy's mean size, so a lack of growth, or etching, may be false even where they agree. This model missed our pass mark against published processes (70% of each outcome right, and temperatures within 50 K, better than guessing their median and 75% in order). So did an earlier version, whose cases guided its changes. It ran at its own doses, on flat faces, and is fitted to no case, but wasn't built blind to any. Growth counted, self-limited or not, at any temperature that the paper tried, unless one foreign solid stayed favoured. The figures are rev-vdW-DF2's. Its new cases are too few for a pass. Of 6 processes that grew the metal, it grew it in 3, but all of those are just old cases with one more dose. In 6 that grew an oxide or a nitride, it grew no metal, but nothing else either. For 7 precursors, its temperatures of decomposition were a mean 219 K from the published ones (42% of the absolute temperature; +162 K with its sign), or 120 K (23%; +40 K) if their carbon can become graphite, against 85 K for guessing their median. Many of the published ones are only upper bounds, and one is disputed. On the old cases, which are no test of the changes, it grew the metal in 19 of the 24 that did (RPBE in 4, and rev-vdW-DF2 in 2 if every adsorbate crowds every other), and wrongly in 3 of the 11 that didn't. It was off by 78 K (16%; +58 K) in 18 lowest reported temperatures of growth, against 47 K for guessing, and by 267 K (50%; +255 K) in 8 of decomposition, or 126 K (24%; +37 K) with graphite, against 86 K. Temperatures outside 50 to 650 °C count as those ends, and without graphite 9 of the 15 precursors didn't decompose below 650 °C. Most of the processes that grew the metal burn the ligands of Ru, Rh or Ir, and none confirms the model's growth from a chloride, or of a silicide or an aluminide. The model also missed our pass mark on published processes for Co, Cu, Ni, Pt, W and four nitrides, with no silicide or aluminide among them. They were listed beforehand, but the model was then changed after runs on closely related cycles, and a few weren't calculated. In rev-vdW-DF2 it grew the metal in 13 of 15 that did (7 if every adsorbate crowds every other, and 4 in RPBE), though two of those were only a Cu precursor's own decomposition. The count stayed at 13 until more of nitrogen's steps were added, which made it 14, but that came after these results had been seen, so the gain is no test. It grew the metal in just 2 of 12 more that had been set aside as poorer tests. It grew a conducting nitride in 2 of 10 that did, and only from 450 °C. Of 28 that gave an oxide, another nitride or nothing, it wrongly grew the conductor in 11 (4 with that crowding), and nothing in 14. With O₂ or O₃ as the only co-reactant, all 12 processes of Co, Cu, Ni and W really gave oxides, but it gave the metal in 7. It was off by a mean 122 K (23% of the absolute temperature; +89 K with its sign) in 11 lowest reported temperatures of growth, most of all on the nitrides, against 79 K for guessing their median. In 11 temperatures of decomposition, many only bounds and none on Cu or Ni, it was off by 264 K (51%; +264 K), or 135 K (26%; +84 K) with graphite, against 66 K. Those figures count as 650 °C the 2 that didn't grow below that, and the 7 that didn't decompose (1 with graphite)."], "members": [{"member": "CoSi(100)", "note": "Perhaps lower in RPBE. Any metal from the precursor by itself grows at this compound face's rates, though it would soon cover the face, so such growth may be false. The precursor's carbon has no sink in the model's main runs, so any that stays shuts the face, and limits the growth by assumption. A lack of deposition by the precursor alone, or a window's upper end, is therefore no sign that it's stable. In the other limit, if its carbon can also become graphite with no barrier, which may be too easy, the precursor alone first goes on depositing at 125 °C in rev-vdW-DF2. Only bare C atoms and chains become graphite, so any other fragments can jam the face, and delay that by over 100 K.", "rev-vdW-DF2": 398.0, "r²SCAN+rVV10": 398.0, "optB88-vdW": 398.0, "RPBE": 323.0}, {"member": "CoSi₂(110)", "note": "With shared crowding, 473 K. Any metal from the precursor by itself grows at this compound face's rates, though it would soon cover the face, so such growth may be false. The precursor's carbon has no sink in the model's main runs, so any that stays shuts the face, and limits the growth by assumption. A lack of deposition by the precursor alone, or a window's upper end, is therefore no sign that it's stable. In the other limit, if its carbon can also become graphite with no barrier, which may be too easy, the precursor alone first goes on depositing at 225 °C in rev-vdW-DF2. Only bare C atoms and chains become graphite, so any other fragments can jam the face, and delay that by over 100 K.", "rev-vdW-DF2": 498.0, "r²SCAN+rVV10": 448.0, "optB88-vdW": 448.0, "RPBE": 648.0}, {"member": "CoSi₂(111)", "note": "Any metal from the precursor by itself grows at this compound face's rates, though it would soon cover the face, so such growth may be false. The precursor's carbon has no sink in the model's main runs, so any that stays shuts the face, and limits the growth by assumption. A lack of deposition by the precursor alone, or a window's upper end, is therefore no sign that it's stable. In the other limit, if its carbon can also become graphite with no barrier, which may be too easy, the precursor alone first goes on depositing at 275 °C in rev-vdW-DF2. Only bare C atoms and chains become graphite, so any other fragments can jam the face, and delay that by over 100 K.", "rev-vdW-DF2": 548.0, "r²SCAN+rVV10": 473.0, "optB88-vdW": 548.0, "RPBE": 548.0}], "agreement": {"margin": 25.0, "all methods but RPBE": {"on_each_member's_sign": {"agree": 3, "disagree": 0}, "on_each_pair's_order": {"agree": 2, "disagree": 0, "too_close_to_tell": 1}}, "all methods": {"on_each_member's_sign": {"agree": 3, "disagree": 0}, "on_each_pair's_order": {"agree": 2, "disagree": 1}}, "r²SCAN+rVV10 against rev-vdW-DF2": {"on_each_member's_sign": {"agree": 3, "disagree": 0}, "on_each_pair's_order": {"agree": 2, "disagree": 0, "too_close_to_tell": 1}, "mean_difference": -41.7, "mean_absolute_difference_as_percent_of_the_mean_size": 8.7, "mean_absolute_difference_in_changes_between_members_as_percent_of_their_mean_size": 50.0}, "optB88-vdW against rev-vdW-DF2": {"on_each_member's_sign": {"agree": 3, "disagree": 0}, "on_each_pair's_order": {"agree": 3, "disagree": 0}, "mean_difference": -16.7, "mean_absolute_difference_as_percent_of_the_mean_size": 3.5, "mean_absolute_difference_in_changes_between_members_as_percent_of_their_mean_size": 33.3}, "RPBE against rev-vdW-DF2": {"on_each_member's_sign": {"agree": 3, "disagree": 0}, "on_each_pair's_order": {"agree": 2, "disagree": 1}, "mean_difference": 25.0, "mean_absolute_difference_as_percent_of_the_mean_size": 15.6, "mean_absolute_difference_in_changes_between_members_as_percent_of_their_mean_size": 150.0}}}, {"quantity": "the lowest temperature at which the precursor by itself goes on depositing if its carbon can also become graphite with no barrier, in K", "methods_and_checks": ["Our own mean-field simulations of thermal ALD on one face of the film, every 25 °C from 50 to 650 °C, with rate constants from plane-wave DFT: rev-vdW-DF2's structures and vibrations, and each functional's single points. Doses are 10 Pa of the precursor for 2 s and 100 Pa of each co-reactant for 10 s. optB88-vdW is close kin to rev-vdW-DF2, and RPBE has no dispersion, which can give a molecule a false barrier to landing. The model has only the film's own surface and buries free carbon only where a quantity says so, so it can miss the decomposition that ends a real window. It assumes that by-products never return, so that an uphill cycle can run, that a dose of Si or B limits itself, and that just one layer of a compound film can react in a cycle, and mixes freely. It also assumes that H and a co-reactant's own species don't crowd the precursor's, though in DFT's layers they do. Many windows rest on that, so a note gives rev-vdW-DF2's value with shared crowding where it differs. Each cycle has its own list of steps, whose choice can change a carbon-bearing precursor's growth hundreds of times, and decide whether there is any. A full layer can jam, since a step's products need their whole size in it, which can give a false lack of growth. Growth can be very sensitive to those sizes: making one residue 7% smaller cut one cycle's a hundredfold, and giving fragments that differ only in H their own sizes, in place of one, moved some onsets by over 200 K, in several functionals alike. Growth counts as the film's where it's near its composition, the precursor doesn't go on depositing with its residues, and no one foreign solid stays favoured, with over one atom a nm² of its foreign elements on the face, through all the doses (in unlimited growth, the precursor's) of the last cycle, or of most of the last ones where they swing. One usually is after some dose, so a real film may be impure. Growth doesn't count as self-limited where a longer dose of the precursor, or of a co-reactant with Al or Zn, was found to raise the deposit steeply, to several layers. All four functionals put every checked deposition from a halide, a carbonyl or RuO4 too far uphill, by about half of its enthalpy's mean size, so a lack of growth, or etching, may be false even where they agree. This model missed our pass mark against published processes (70% of each outcome right, and temperatures within 50 K, better than guessing their median and 75% in order). So did an earlier version, whose cases guided its changes. It ran at its own doses, on flat faces, and is fitted to no case, but wasn't built blind to any. Growth counted, self-limited or not, at any temperature that the paper tried, unless one foreign solid stayed favoured. The figures are rev-vdW-DF2's. Its new cases are too few for a pass. Of 6 processes that grew the metal, it grew it in 3, but all of those are just old cases with one more dose. In 6 that grew an oxide or a nitride, it grew no metal, but nothing else either. For 7 precursors, its temperatures of decomposition were a mean 219 K from the published ones (42% of the absolute temperature; +162 K with its sign), or 120 K (23%; +40 K) if their carbon can become graphite, against 85 K for guessing their median. Many of the published ones are only upper bounds, and one is disputed. On the old cases, which are no test of the changes, it grew the metal in 19 of the 24 that did (RPBE in 4, and rev-vdW-DF2 in 2 if every adsorbate crowds every other), and wrongly in 3 of the 11 that didn't. It was off by 78 K (16%; +58 K) in 18 lowest reported temperatures of growth, against 47 K for guessing, and by 267 K (50%; +255 K) in 8 of decomposition, or 126 K (24%; +37 K) with graphite, against 86 K. Temperatures outside 50 to 650 °C count as those ends, and without graphite 9 of the 15 precursors didn't decompose below 650 °C. Most of the processes that grew the metal burn the ligands of Ru, Rh or Ir, and none confirms the model's growth from a chloride, or of a silicide or an aluminide. The model also missed our pass mark on published processes for Co, Cu, Ni, Pt, W and four nitrides, with no silicide or aluminide among them. They were listed beforehand, but the model was then changed after runs on closely related cycles, and a few weren't calculated. In rev-vdW-DF2 it grew the metal in 13 of 15 that did (7 if every adsorbate crowds every other, and 4 in RPBE), though two of those were only a Cu precursor's own decomposition. The count stayed at 13 until more of nitrogen's steps were added, which made it 14, but that came after these results had been seen, so the gain is no test. It grew the metal in just 2 of 12 more that had been set aside as poorer tests. It grew a conducting nitride in 2 of 10 that did, and only from 450 °C. Of 28 that gave an oxide, another nitride or nothing, it wrongly grew the conductor in 11 (4 with that crowding), and nothing in 14. With O₂ or O₃ as the only co-reactant, all 12 processes of Co, Cu, Ni and W really gave oxides, but it gave the metal in 7. It was off by a mean 122 K (23% of the absolute temperature; +89 K with its sign) in 11 lowest reported temperatures of growth, most of all on the nitrides, against 79 K for guessing their median. In 11 temperatures of decomposition, many only bounds and none on Cu or Ni, it was off by 264 K (51%; +264 K), or 135 K (26%; +84 K) with graphite, against 66 K. Those figures count as 650 °C the 2 that didn't grow below that, and the 7 that didn't decompose (1 with graphite)."], "members": [{"member": "CoSi(100)", "note": "Perhaps lower in RPBE. Any metal from the precursor by itself grows at this compound face's rates, though it would soon cover the face, so such growth may be false. The precursor's carbon has no sink in the model's main runs, so any that stays shuts the face, and limits the growth by assumption. A lack of deposition by the precursor alone, or a window's upper end, is therefore no sign that it's stable. In the other limit, if its carbon can also become graphite with no barrier, which may be too easy, the precursor alone first goes on depositing at 125 °C in rev-vdW-DF2. Only bare C atoms and chains become graphite, so any other fragments can jam the face, and delay that by over 100 K.", "rev-vdW-DF2": 398.0, "r²SCAN+rVV10": 398.0, "optB88-vdW": 398.0, "RPBE": 323.0}, {"member": "CoSi₂(110)", "note": "With shared crowding, 473 K. Any metal from the precursor by itself grows at this compound face's rates, though it would soon cover the face, so such growth may be false. The precursor's carbon has no sink in the model's main runs, so any that stays shuts the face, and limits the growth by assumption. A lack of deposition by the precursor alone, or a window's upper end, is therefore no sign that it's stable. In the other limit, if its carbon can also become graphite with no barrier, which may be too easy, the precursor alone first goes on depositing at 225 °C in rev-vdW-DF2. Only bare C atoms and chains become graphite, so any other fragments can jam the face, and delay that by over 100 K.", "rev-vdW-DF2": 498.0, "r²SCAN+rVV10": 448.0, "optB88-vdW": 448.0, "RPBE": 648.0}, {"member": "CoSi₂(111)", "note": "Any metal from the precursor by itself grows at this compound face's rates, though it would soon cover the face, so such growth may be false. The precursor's carbon has no sink in the model's main runs, so any that stays shuts the face, and limits the growth by assumption. A lack of deposition by the precursor alone, or a window's upper end, is therefore no sign that it's stable. In the other limit, if its carbon can also become graphite with no barrier, which may be too easy, the precursor alone first goes on depositing at 275 °C in rev-vdW-DF2. Only bare C atoms and chains become graphite, so any other fragments can jam the face, and delay that by over 100 K.", "rev-vdW-DF2": 548.0, "r²SCAN+rVV10": 473.0, "optB88-vdW": 548.0, "RPBE": 548.0}], "agreement": {"margin": 25.0, "all methods but RPBE": {"on_each_member's_sign": {"agree": 3, "disagree": 0}, "on_each_pair's_order": {"agree": 2, "disagree": 0, "too_close_to_tell": 1}}, "all methods": {"on_each_member's_sign": {"agree": 3, "disagree": 0}, "on_each_pair's_order": {"agree": 2, "disagree": 1}}, "r²SCAN+rVV10 against rev-vdW-DF2": {"on_each_member's_sign": {"agree": 3, "disagree": 0}, "on_each_pair's_order": {"agree": 2, "disagree": 0, "too_close_to_tell": 1}, "mean_difference": -41.7, "mean_absolute_difference_as_percent_of_the_mean_size": 8.7, "mean_absolute_difference_in_changes_between_members_as_percent_of_their_mean_size": 50.0}, "optB88-vdW against rev-vdW-DF2": {"on_each_member's_sign": {"agree": 3, "disagree": 0}, "on_each_pair's_order": {"agree": 3, "disagree": 0}, "mean_difference": -16.7, "mean_absolute_difference_as_percent_of_the_mean_size": 3.5, "mean_absolute_difference_in_changes_between_members_as_percent_of_their_mean_size": 33.3}, "RPBE against rev-vdW-DF2": {"on_each_member's_sign": {"agree": 3, "disagree": 0}, "on_each_pair's_order": {"agree": 2, "disagree": 1}, "mean_difference": 25.0, "mean_absolute_difference_as_percent_of_the_mean_size": 15.6, "mean_absolute_difference_in_changes_between_members_as_percent_of_their_mean_size": 150.0}}}, {"quantity": "the width of the film's window of self-limited growth up to 400 °C, in K (25 for each temperature in it)", "methods_and_checks": ["Our own mean-field simulations of thermal ALD on one face of the film, every 25 °C from 50 to 650 °C, with rate constants from plane-wave DFT: rev-vdW-DF2's structures and vibrations, and each functional's single points. Doses are 10 Pa of the precursor for 2 s and 100 Pa of each co-reactant for 10 s. optB88-vdW is close kin to rev-vdW-DF2, and RPBE has no dispersion, which can give a molecule a false barrier to landing. The model has only the film's own surface and buries free carbon only where a quantity says so, so it can miss the decomposition that ends a real window. It assumes that by-products never return, so that an uphill cycle can run, that a dose of Si or B limits itself, and that just one layer of a compound film can react in a cycle, and mixes freely. It also assumes that H and a co-reactant's own species don't crowd the precursor's, though in DFT's layers they do. Many windows rest on that, so a note gives rev-vdW-DF2's value with shared crowding where it differs. Each cycle has its own list of steps, whose choice can change a carbon-bearing precursor's growth hundreds of times, and decide whether there is any. A full layer can jam, since a step's products need their whole size in it, which can give a false lack of growth. Growth can be very sensitive to those sizes: making one residue 7% smaller cut one cycle's a hundredfold, and giving fragments that differ only in H their own sizes, in place of one, moved some onsets by over 200 K, in several functionals alike. Growth counts as the film's where it's near its composition, the precursor doesn't go on depositing with its residues, and no one foreign solid stays favoured, with over one atom a nm² of its foreign elements on the face, through all the doses (in unlimited growth, the precursor's) of the last cycle, or of most of the last ones where they swing. One usually is after some dose, so a real film may be impure. Growth doesn't count as self-limited where a longer dose of the precursor, or of a co-reactant with Al or Zn, was found to raise the deposit steeply, to several layers. All four functionals put every checked deposition from a halide, a carbonyl or RuO4 too far uphill, by about half of its enthalpy's mean size, so a lack of growth, or etching, may be false even where they agree. This model missed our pass mark against published processes (70% of each outcome right, and temperatures within 50 K, better than guessing their median and 75% in order). So did an earlier version, whose cases guided its changes. It ran at its own doses, on flat faces, and is fitted to no case, but wasn't built blind to any. Growth counted, self-limited or not, at any temperature that the paper tried, unless one foreign solid stayed favoured. The figures are rev-vdW-DF2's. Its new cases are too few for a pass. Of 6 processes that grew the metal, it grew it in 3, but all of those are just old cases with one more dose. In 6 that grew an oxide or a nitride, it grew no metal, but nothing else either. For 7 precursors, its temperatures of decomposition were a mean 219 K from the published ones (42% of the absolute temperature; +162 K with its sign), or 120 K (23%; +40 K) if their carbon can become graphite, against 85 K for guessing their median. Many of the published ones are only upper bounds, and one is disputed. On the old cases, which are no test of the changes, it grew the metal in 19 of the 24 that did (RPBE in 4, and rev-vdW-DF2 in 2 if every adsorbate crowds every other), and wrongly in 3 of the 11 that didn't. It was off by 78 K (16%; +58 K) in 18 lowest reported temperatures of growth, against 47 K for guessing, and by 267 K (50%; +255 K) in 8 of decomposition, or 126 K (24%; +37 K) with graphite, against 86 K. Temperatures outside 50 to 650 °C count as those ends, and without graphite 9 of the 15 precursors didn't decompose below 650 °C. Most of the processes that grew the metal burn the ligands of Ru, Rh or Ir, and none confirms the model's growth from a chloride, or of a silicide or an aluminide. The model also missed our pass mark on published processes for Co, Cu, Ni, Pt, W and four nitrides, with no silicide or aluminide among them. They were listed beforehand, but the model was then changed after runs on closely related cycles, and a few weren't calculated. In rev-vdW-DF2 it grew the metal in 13 of 15 that did (7 if every adsorbate crowds every other, and 4 in RPBE), though two of those were only a Cu precursor's own decomposition. The count stayed at 13 until more of nitrogen's steps were added, which made it 14, but that came after these results had been seen, so the gain is no test. It grew the metal in just 2 of 12 more that had been set aside as poorer tests. It grew a conducting nitride in 2 of 10 that did, and only from 450 °C. Of 28 that gave an oxide, another nitride or nothing, it wrongly grew the conductor in 11 (4 with that crowding), and nothing in 14. With O₂ or O₃ as the only co-reactant, all 12 processes of Co, Cu, Ni and W really gave oxides, but it gave the metal in 7. It was off by a mean 122 K (23% of the absolute temperature; +89 K with its sign) in 11 lowest reported temperatures of growth, most of all on the nitrides, against 79 K for guessing their median. In 11 temperatures of decomposition, many only bounds and none on Cu or Ni, it was off by 264 K (51%; +264 K), or 135 K (26%; +84 K) with graphite, against 66 K. Those figures count as 650 °C the 2 that didn't grow below that, and the 7 that didn't decompose (1 with graphite)."], "members": [{"member": "CoSi(100)", "note": "Any metal from the precursor by itself grows at this compound face's rates, though it would soon cover the face, so such growth may be false. The precursor's carbon has no sink in the model's main runs, so any that stays shuts the face, and limits the growth by assumption. A lack of deposition by the precursor alone, or a window's upper end, is therefore no sign that it's stable. In the other limit, if its carbon can also become graphite with no barrier, which may be too easy, the precursor alone first goes on depositing at 125 °C in rev-vdW-DF2. Only bare C atoms and chains become graphite, so any other fragments can jam the face, and delay that by over 100 K. CoCl2 leaves as fast as its vapour pressure in the model allows at 275 °C in r²SCAN+rVV10. That rate is an upper bound, and the pressure can be several powers of ten off, so any etching, onset or end of growth there is unsure.", "rev-vdW-DF2": 0.0, "r²SCAN+rVV10": 0.0, "optB88-vdW": 0.0, "RPBE": 0.0}, {"member": "CoSi₂(110)", "note": "With shared crowding, 175 K. Any metal from the precursor by itself grows at this compound face's rates, though it would soon cover the face, so such growth may be false. The precursor's carbon has no sink in the model's main runs, so any that stays shuts the face, and limits the growth by assumption. A lack of deposition by the precursor alone, or a window's upper end, is therefore no sign that it's stable. In the other limit, if its carbon can also become graphite with no barrier, which may be too easy, the precursor alone first goes on depositing at 225 °C in rev-vdW-DF2. Only bare C atoms and chains become graphite, so any other fragments can jam the face, and delay that by over 100 K. CoCl2 leaves as fast as its vapour pressure in the model allows at 275 to 325 °C in r²SCAN+rVV10. That rate is an upper bound, and the pressure can be several powers of ten off, so any etching, onset or end of growth there is unsure. Growth counts as self-limited at 225 °C in r²SCAN+rVV10, though it's unlimited at a lower temperature. Only thresholds tell the two apart, so it may still rise in step with the dose. In rev-vdW-DF2 at 225 to 400 °C a dose converts or removes nearly all of the main solid in the one layer within reach, so with a deeper reach it might go on. Near or below the simulated amounts of SiCl*, DFT's layers rebuild the face or react, so their saturation is unsure, and a real face may go on reacting.", "rev-vdW-DF2": 0.0, "r²SCAN+rVV10": 0.0, "optB88-vdW": 0.0, "RPBE": 225.0}, {"member": "CoSi₂(111)", "note": "Any metal from the precursor by itself grows at this compound face's rates, though it would soon cover the face, so such growth may be false. The precursor's carbon has no sink in the model's main runs, so any that stays shuts the face, and limits the growth by assumption. A lack of deposition by the precursor alone, or a window's upper end, is therefore no sign that it's stable. In the other limit, if its carbon can also become graphite with no barrier, which may be too easy, the precursor alone first goes on depositing at 275 °C in rev-vdW-DF2. Only bare C atoms and chains become graphite, so any other fragments can jam the face, and delay that by over 100 K. CoCl2 leaves as fast as its vapour pressure in the model allows at 275 to 350 °C in r²SCAN+rVV10. That rate is an upper bound, and the pressure can be several powers of ten off, so any etching, onset or end of growth there is unsure. In rev-vdW-DF2 at 375 °C a dose converts or removes nearly all of the main solid in the one layer within reach, so with a deeper reach it might go on.", "rev-vdW-DF2": 0.0, "r²SCAN+rVV10": 0.0, "optB88-vdW": 0.0, "RPBE": 0.0}], "agreement": {"margin": 25.0, "all methods but RPBE": {"on_each_member's_sign": {"agree": 0, "disagree": 0, "too_close_to_tell": 3}, "on_each_pair's_order": {"agree": 0, "disagree": 0, "too_close_to_tell": 3}}, "all methods": {"on_each_member's_sign": {"agree": 0, "disagree": 0, "too_close_to_tell": 3}, "on_each_pair's_order": {"agree": 0, "disagree": 0, "too_close_to_tell": 3}}, "r²SCAN+rVV10 against rev-vdW-DF2": {"on_each_member's_sign": {"agree": 0, "disagree": 0, "too_close_to_tell": 3}, "on_each_pair's_order": {"agree": 0, "disagree": 0, "too_close_to_tell": 3}, "mean_difference": 0.0, "mean_absolute_difference_as_percent_of_the_mean_size": null, "mean_absolute_difference_in_changes_between_members_as_percent_of_their_mean_size": null}, "optB88-vdW against rev-vdW-DF2": {"on_each_member's_sign": {"agree": 0, "disagree": 0, "too_close_to_tell": 3}, "on_each_pair's_order": {"agree": 0, "disagree": 0, "too_close_to_tell": 3}, "mean_difference": 0.0, "mean_absolute_difference_as_percent_of_the_mean_size": null, "mean_absolute_difference_in_changes_between_members_as_percent_of_their_mean_size": null}, "RPBE against rev-vdW-DF2": {"on_each_member's_sign": {"agree": 0, "disagree": 0, "too_close_to_tell": 3}, "on_each_pair's_order": {"agree": 0, "disagree": 0, "too_close_to_tell": 3}, "mean_difference": 75.0, "mean_absolute_difference_as_percent_of_the_mean_size": null, "mean_absolute_difference_in_changes_between_members_as_percent_of_their_mean_size": null}}}]}